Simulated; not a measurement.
{"material": "Cmcm YGe(111) on Pnma Sb₂S₃(100)", "family": "metals on semiconductors and insulators", "design": {"substrate": "Sb2S3", "film": "YGe", "fit": 1}, "method": "One abrupt interface between two stoichiometric slabs in vacuum, at 0 K, with the film strained to the substrate. Indices are on the axes of each space group's standard setting. Each crystal was relaxed beforehand in r²SCAN+rVV10 in VASP. The learned potential PET-MAD ranked its faces and endings, and with D3 chose the arrangement, and but for magnetic metals and some other magnets set the film's thinning and inner displacements and each slab's far face, which DFT holds as they are. r²SCAN+rVV10 in our DFT code (PAW, 480 eV, dipole correction) relaxed up to 6 Å on each side of the interface, and the same atoms of each slab alone, for up to three pairs of endings. The values are those of the pair with the highest work of separation less the cost of its two cuts, which is the potential's less what the bare slabs gain in DFT. Band edges are those of the unstrained bulk crystals in HSE06, plus any spin–orbit shift from r²SCAN in VASP, lined up by the atoms' potentials in each slab's middle, and followed to the interface along any field there.", "check_against_measurements": {"summary": "The barriers were compared with published measurements on 249 pairs, whatever face was measured and with a pair's two barriers related by its measured gap, and were 0.45 eV off for electrons and 0.53 for holes (root mean square), with the largest misses on wide gaps. Their differences between two substrates under one metal beat predicting none, though for electrons only narrowly without the gaps of over 5 eV, but those between two metals on one substrate didn't: they were 0.44 eV off against 0.38, though 70% of those measured at 0.2 eV or more had the right sign. The works were compared with those of 62 pairs, mostly from liquid drops on ceramics or glass and then raised by 28% (the median by which the solid metals' calculated surface energies exceed their liquids' measured surface tensions), and were 0.76 J/m² too high on average, most of all on nitrides, SiC and diamond, and their differences were worse than predicting none (1.04 against 0.54 J/m²). The dipole is unchecked. Where two metals' barriers were calculated to differ by 0.65 eV or more, the measured difference was typically a third of that, so a ranking of metals is the calculation's, and may not hold in real contacts. The 25 electron barriers that were calculated at 0.6 eV or less, with 1.5 eV or more for holes, were 0.5 eV too low on average. About a fifth of the library was added after this comparison: most of its magnets, ordered alloys and semimetals, every crystal of over 24 atoms, and those with Pr, Nd or a noble gas. Eleven electron barriers with those metals, seven of them Cr's, were then 0.77 eV off, or 0.43 without Cr on BN, which was 2.2 eV too low. Three more were stopped unfinished.", "properties": {"electron barrier": {"bar": "missed, with an error in a change of substrate of 0.63 eV, against a bar of 0.40 and 1.31 for predicting no change", "least_change_taken_as_resolved": "0.65 eV"}, "hole barrier": {"bar": "missed, with an error in a change of substrate of 0.80 eV, against a bar of 0.40 and 1.71 for predicting no change", "least_change_taken_as_resolved": "0.8 eV"}}, "failed": {"a barrier's change between two metals on one substrate": "an error of 0.44 eV, against a bar of 0.40 and 0.38 for predicting no change", "work of separation": "an error in a change of 1.04 J/m², against a bar of 0.45 and 0.54 for predicting no change"}}, "known_limit": "Against measurements of liquid metals on crystals with a gap, this method's works of separation did worse than predicting no change. They are those of ideal, clean faces, and can be many times the measured ones, above all on diamond, SiC and nitrides.", "warnings": ["Nothing tests how far the two crystals would react in time, or whether this interface could be grown. Other faces, endings or oxygen contents can give very different values."], "caution": "Some of these results are doubtful; see the notes after them.", "substrate": {"formula": "Sb2S3", "space_group": "Pnma", "lattice_lengths_A": [11.443, 3.839, 11.22], "face": "(100)", "cells_in_the_ending": 1, "outer_planes_before_relaxing": "S, SbS at 0.8 Å, SbS at 1.9 Å, SbS at 2.8 Å", "on_the_relaxed_bare_face": "each element's outermost atom lies at a depth of 0.0 Å for S and 0.7 Å for Sb", "hse06_gap_eV": 1.78, "r2scan_rvv10_gap_without_spin_orbit_coupling_eV": 1.47, "spin_orbit_coupling_included": true, "bare_ionisation_energy_eV": 5.78, "bare_electron_affinity_eV": 4.0}, "film": {"formula": "YGe", "space_group": "Cmcm", "lattice_lengths_A": [4.276, 10.685, 3.942], "face": "(111)", "cells_in_the_ending": 1, "outer_planes_before_relaxing": "YGe, YGe at 0.8 Å, YGe at 2.9 Å", "on_the_relaxed_bare_face": "each element's outermost atom lies at a depth of 0.0 Å for Ge and 0.2 Å for Y", "note": "The lattice lengths are the unstrained crystal's, and the bare levels the strained film's.", "bare_work_function_eV": 3.77}, "fit": "4 cells of YGe(111) on 3 of Sb₂S₃(100), with [1-10] along [010], in 129.2 Å² and 200 atoms; the film is strained by +3.2% and −2.7% in the plane and +0.3% along its normal", "values": {"electron_barrier_eV": 0.47, "hole_barrier_eV": 1.32, "work_of_separation_J_per_m2": 1.12, "shortest_distance_across_A": 2.27, "interface_dipole_eV": -0.7}, "standard_errors": {}, "definitions": {"electron_barrier_eV": "The substrate's conduction edge less the Fermi level.", "hole_barrier_eV": "The Fermi level less the substrate's valence edge.", "work_of_separation_J_per_m2": "The energy to part the interface into two relaxed slabs, with the film still strained.", "shortest_distance_across_A": "The shortest distance between an atom of the substrate and one of the film.", "interface_dipole_eV": "How far joining raises the film's levels against the substrate's, from where a common vacuum level puts them."}, "search": ["the learned potential PET-MAD, with D3's dispersion, relaxed 32 placings, and has a work of separation of 1.09 J/m² for this one", "Sb₂S₃ ends, before relaxing and in one cell of its face, in S, SbS at 0.8 Å, SbS at 1.9 Å, SbS at 2.8 Å", "YGe ends, before relaxing and in one cell of its face, in YGe, YGe at 0.8 Å, YGe at 2.9 Å"], "other_endings": [], "bonding": "shortest distance across 2.27 Å (Ge–S, the film's atom first); contacts within 1.17 times their covalent radii and 0.7 Å of both atoms' shortest: Ge–S 0.8 per nm² at 2.27 Å, Y–S 8.5 per nm² at 2.60–2.96 Å, Ge–Sb 2.3 per nm² at 2.66–2.69 Å, Y–Sb 1.5 per nm² at 3.11–3.27 Å", "structure": {"cell_A": [[-11.517, 0.0, 0.0], [-3.839, -11.22, 0.0], [0.0, 0.0, 50.4]], "symbols": "S Sb S S Sb Sb S S Sb S S Sb S S Sb Sb S S Sb S S Sb S S Sb Sb S S Sb S S Sb S S Sb Sb S S Sb S S Sb S S Sb Sb S S Sb S S Sb S S Sb Sb S S Sb S S Sb S S Sb Sb S S Sb S S Sb S S Sb Sb S S Sb S S Sb S S Sb Sb S S Sb S S Sb S S Sb Sb S S Sb S S Sb S S Sb Sb S S Sb S S Sb S S Sb Sb S S Sb S Ge Y Y Ge Ge Y Y Ge Ge Y Y Ge Ge Y Y Ge Ge Y Y Ge Ge Y Y Ge Ge Y Y Ge Ge Y Y Ge Ge Y Y Ge Ge Y Y Ge Ge Y Y Ge Ge Y Y Ge Ge Y Y Ge Ge Y Y Ge Ge Y Y Ge Ge Y Y Ge Ge Y Y Ge Ge Y Y Ge Ge Y Y Ge Ge Y Y Ge", "substrate_atoms": 120, "positions_from_the_learned_potential_A": [[-10.57, -9.14, 7.24], [-8.65, -10.79, 7.93], [-8.65, -6.27, 7.98], [-10.56, -1.45, 9.06], [-10.56, -7.39, 9.17], [-8.64, -3.62, 9.92], [-8.64, -9.91, 10.2], [-10.56, -4.97, 10.95], [-10.57, -0.42, 11.3], [-8.64, -2.2, 11.97], [-10.56, -7.75, 12.97], [-8.64, -6.0, 13.63], [-8.64, -10.54, 13.9], [-10.56, -4.24, 14.75], [-10.56, -9.27, 14.99], [-8.64, -1.95, 15.65], [-8.64, -6.98, 15.89], [-10.56, -0.68, 16.74], [-10.56, -5.22, 17.01], [-8.64, -3.47, 17.66], [-10.56, -9.08, 18.7], [-8.64, -10.83, 19.35], [-8.64, -6.29, 19.62], [-10.56, -1.37, 20.47], [-10.56, -7.56, 20.71], [-8.64, -3.66, 21.37], [-8.64, -9.85, 21.61], [-10.56, -4.93, 22.46], [-10.56, -0.39, 22.73], [-8.64, -2.14, 23.39], [-10.67, -7.68, 24.42], [-8.55, -5.92, 24.97], [-8.76, -10.48, 25.52], [-10.48, -4.28, 26.09], [-10.65, -9.07, 26.44], [-8.04, -1.51, 26.73], [-8.59, -7.09, 27.31], [-14.23, -9.45, 29.31], [-10.56, -5.51, 28.17], [-8.61, -3.69, 29.14], [-6.73, -9.14, 7.24], [-4.81, -10.79, 7.93], [-4.81, -6.27, 7.98], [-6.72, -1.45, 9.06], [-6.73, -7.39, 9.17], [-4.8, -3.62, 9.92], [-4.8, -9.91, 10.2], [-6.72, -4.97, 10.95], [-6.73, -0.42, 11.3], [-4.8, -2.2, 11.97], [-6.72, -7.75, 12.97], [-4.8, -6.0, 13.63], [-4.8, -10.54, 13.9], [-6.72, -4.24, 14.75], [-6.72, -9.27, 14.99], [-4.8, -1.95, 15.65], [-4.8, -6.98, 15.89], [-6.72, -0.68, 16.74], [-6.72, -5.22, 17.01], [-4.8, -3.47, 17.66], [-6.72, -9.08, 18.7], [-4.8, -10.83, 19.35], [-4.8, -6.29, 19.62], [-6.72, -1.37, 20.47], [-6.72, -7.56, 20.71], [-4.8, -3.66, 21.37], [-4.8, -9.85, 21.61], [-6.72, -4.93, 22.46], [-6.72, -0.39, 22.73], [-4.8, -2.14, 23.39], [-6.73, -7.83, 24.41], [-4.77, -5.92, 25.02], [-4.8, -10.59, 25.53], [-6.7, -4.42, 26.17], [-6.59, -9.14, 26.49], [-5.21, -1.1, 27.33], [-4.71, -7.19, 27.2], [-7.16, -0.28, 28.82], [-6.84, -5.4, 28.47], [-5.28, -3.05, 29.44], [-14.4, -9.14, 7.24], [-12.48, -10.79, 7.93], [-12.48, -6.27, 7.98], [-2.88, -1.45, 9.06], [-2.89, -7.39, 9.17], [-12.48, -3.62, 9.92], [-12.48, -9.91, 10.2], [-2.88, -4.97, 10.95], [-2.89, -0.42, 11.3], [-0.97, -2.2, 11.97], [-2.88, -7.75, 12.97], [-12.48, -6.0, 13.63], [-12.48, -10.54, 13.9], [-2.88, -4.24, 14.75], [-14.4, -9.27, 14.99], [-0.96, -1.95, 15.65], [-12.48, -6.98, 15.89], [-2.88, -0.68, 16.74], [-2.88, -5.22, 17.01], [-12.48, -3.47, 17.66], [-14.4, -9.08, 18.7], [-12.48, -10.83, 19.35], [-12.48, -6.29, 19.62], [-2.88, -1.37, 20.47], [-2.88, -7.56, 20.71], [-12.48, -3.66, 21.37], [-12.48, -9.85, 21.61], [-2.88, -4.93, 22.46], [-2.88, -0.39, 22.73], [-0.96, -2.14, 23.39], [-2.81, -7.69, 24.25], [-12.49, -5.79, 24.95], [-12.31, -10.65, 25.37], [-3.03, -4.16, 26.23], [-14.51, -9.05, 26.29], [-10.92, -0.61, 28.69], [-12.61, -6.87, 27.34], [-1.8, -0.66, 29.23], [-2.7, -5.14, 28.43], [-12.28, -3.67, 29.08], [-6.82, -11.02, 43.16], [-4.5, -2.51, 42.92], [-1.94, -4.82, 42.32], [-1.59, -1.8, 42.35], [-3.28, -2.7, 40.3], [-6.69, -10.96, 40.17], [-11.77, -1.96, 39.55], [-1.73, -4.6, 39.4], [-5.39, -11.11, 37.52], [-3.04, -2.52, 37.38], [-11.94, -4.74, 36.74], [-11.52, -1.78, 36.59], [-1.74, -2.69, 34.67], [-5.19, -10.94, 34.63], [-4.49, -1.96, 33.96], [-11.72, -4.55, 33.77], [-3.79, -11.07, 32.15], [-1.48, -2.48, 31.51], [-4.66, -4.89, 31.2], [-4.24, -1.75, 31.16], [-4.9, -5.41, 43.16], [-6.42, -8.12, 42.92], [-3.86, -10.43, 42.32], [-3.51, -7.41, 42.35], [-5.2, -8.31, 40.3], [-4.77, -5.35, 40.17], [-13.69, -7.57, 39.55], [-3.65, -10.21, 39.4], [-3.47, -5.5, 37.52], [-4.96, -8.13, 37.38], [-13.86, -10.35, 36.74], [-13.44, -7.39, 36.59], [-3.64, -8.3, 34.7], [-3.23, -5.33, 34.6], [-6.36, -7.55, 33.97], [-13.6, -10.16, 33.78], [-13.38, -5.55, 31.93], [-3.41, -8.17, 31.65], [-6.54, -10.33, 31.11], [-6.22, -7.47, 30.98], [-12.57, -11.02, 43.16], [-10.25, -2.51, 42.92], [-7.7, -4.82, 42.32], [-7.35, -1.8, 42.35], [-9.03, -2.7, 40.3], [-12.45, -10.96, 40.17], [-6.01, -1.96, 39.55], [-7.49, -4.6, 39.4], [-11.15, -11.11, 37.52], [-8.8, -2.52, 37.38], [-6.18, -4.74, 36.74], [-5.76, -1.78, 36.59], [-7.49, -2.66, 34.61], [-10.89, -10.92, 34.57], [-10.22, -1.93, 33.92], [-5.95, -4.59, 33.81], [-9.5, -10.98, 31.83], [-7.25, -2.54, 31.36], [-10.44, -4.7, 31.08], [-10.08, -1.64, 31.01], [-10.66, -5.41, 43.16], [-12.17, -8.12, 42.92], [-9.62, -10.43, 42.32], [-9.27, -7.41, 42.35], [-10.95, -8.31, 40.3], [-10.53, -5.35, 40.17], [-7.93, -7.57, 39.55], [-9.41, -10.21, 39.4], [-9.23, -5.5, 37.52], [-10.72, -8.13, 37.38], [-8.1, -10.35, 36.74], [-7.68, -7.39, 36.59], [-9.41, -8.27, 34.71], [-8.98, -5.3, 34.58], [-12.12, -7.53, 33.95], [-7.9, -10.21, 33.78], [-7.56, -5.51, 31.94], [-9.15, -8.03, 31.79], [-12.32, -10.29, 30.97], [-11.85, -7.34, 31.02]], "relaxed_positions_A": [[-10.57, -9.14, 7.24], [-8.65, -10.79, 7.93], [-8.65, -6.27, 7.98], [-10.56, -1.45, 9.06], [-10.56, -7.39, 9.17], [-8.64, -3.62, 9.92], [-8.64, -9.91, 10.2], [-10.56, -4.97, 10.95], [-10.57, -0.42, 11.3], [-8.64, -2.2, 11.97], [-10.56, -7.75, 12.97], [-8.64, -6.0, 13.63], [-8.64, -10.54, 13.9], [-10.56, -4.24, 14.75], [-10.56, -9.27, 14.99], [-8.64, -1.95, 15.65], [-8.64, -6.98, 15.89], [-10.56, -0.68, 16.74], [-10.56, -5.22, 17.01], [-8.64, -3.47, 17.66], [-10.56, -9.08, 18.7], [-8.64, -10.83, 19.35], [-8.64, -6.29, 19.62], [-10.56, -1.37, 20.47], [-10.56, -7.56, 20.71], [-8.64, -3.66, 21.37], [-8.64, -9.85, 21.61], [-10.56, -4.93, 22.46], [-10.56, -0.39, 22.73], [-8.64, -2.14, 23.39], [-10.78, -7.72, 24.28], [-8.46, -5.77, 25.02], [-8.8, -10.53, 25.54], [-10.43, -4.21, 26.08], [-10.68, -9.09, 26.33], [-8.12, -1.49, 26.95], [-8.8, -7.17, 27.12], [-14.14, -9.39, 29.43], [-10.42, -5.47, 28.11], [-8.71, -3.3, 29.46], [-6.73, -9.14, 7.24], [-4.81, -10.79, 7.93], [-4.81, -6.27, 7.98], [-6.72, -1.45, 9.06], [-6.73, -7.39, 9.17], [-4.8, -3.62, 9.92], [-4.8, -9.91, 10.2], [-6.72, -4.97, 10.95], [-6.73, -0.42, 11.3], [-4.8, -2.2, 11.97], [-6.72, -7.75, 12.97], [-4.8, -6.0, 13.63], [-4.8, -10.54, 13.9], [-6.72, -4.24, 14.75], [-6.72, -9.27, 14.99], [-4.8, -1.95, 15.65], [-4.8, -6.98, 15.89], [-6.72, -0.68, 16.74], [-6.72, -5.22, 17.01], [-4.8, -3.47, 17.66], [-6.72, -9.08, 18.7], [-4.8, -10.83, 19.35], [-4.8, -6.29, 19.62], [-6.72, -1.37, 20.47], [-6.72, -7.56, 20.71], [-4.8, -3.66, 21.37], [-4.8, -9.85, 21.61], [-6.72, -4.93, 22.46], [-6.72, -0.39, 22.73], [-4.8, -2.14, 23.39], [-6.72, -7.77, 24.44], [-4.89, -5.69, 25.29], [-4.8, -10.58, 25.59], [-6.78, -4.47, 26.31], [-6.56, -9.05, 26.5], [-5.23, -1.16, 27.37], [-4.7, -7.22, 27.3], [-7.06, -0.05, 28.78], [-7.33, -5.86, 29.72], [-5.2, -2.87, 29.67], [-14.4, -9.14, 7.24], [-12.48, -10.79, 7.93], [-12.48, -6.27, 7.98], [-2.88, -1.45, 9.06], [-2.89, -7.39, 9.17], [-12.48, -3.62, 9.92], [-12.48, -9.91, 10.2], [-2.88, -4.97, 10.95], [-2.89, -0.42, 11.3], [-0.97, -2.2, 11.97], [-2.88, -7.75, 12.97], [-12.48, -6.0, 13.63], [-12.48, -10.54, 13.9], [-2.88, -4.24, 14.75], [-14.4, -9.27, 14.99], [-0.96, -1.95, 15.65], [-12.48, -6.98, 15.89], [-2.88, -0.68, 16.74], [-2.88, -5.22, 17.01], [-12.48, -3.47, 17.66], [-14.4, -9.08, 18.7], [-12.48, -10.83, 19.35], [-12.48, -6.29, 19.62], [-2.88, -1.37, 20.47], [-2.88, -7.56, 20.71], [-12.48, -3.66, 21.37], [-12.48, -9.85, 21.61], [-2.88, -4.93, 22.46], [-2.88, -0.39, 22.73], [-0.96, -2.14, 23.39], [-2.79, -7.72, 24.27], [-12.5, -5.98, 24.91], [-12.37, -10.8, 25.36], [-3.12, -4.06, 26.43], [-14.5, -9.03, 26.33], [-10.92, -0.53, 28.83], [-12.55, -6.83, 27.41], [-1.81, -0.6, 29.33], [-2.64, -5.14, 28.54], [-12.3, -3.65, 29.2], [-6.75, -10.99, 43.32], [-4.43, -2.48, 43.08], [-1.88, -4.8, 42.48], [-1.53, -1.77, 42.51], [-3.21, -2.68, 40.46], [-6.63, -10.94, 40.33], [-11.7, -1.93, 39.71], [-1.66, -4.58, 39.56], [-5.32, -11.08, 37.68], [-2.98, -2.5, 37.54], [-11.87, -4.72, 36.9], [-11.45, -1.75, 36.75], [-1.67, -2.66, 34.81], [-5.11, -10.9, 34.79], [-4.39, -1.91, 34.12], [-11.65, -4.51, 33.89], [-3.74, -11.03, 32.33], [-1.41, -2.44, 31.61], [-4.65, -4.87, 31.31], [-4.21, -1.67, 31.33], [-4.83, -5.38, 43.32], [-6.35, -8.09, 43.08], [-3.8, -10.41, 42.48], [-3.45, -7.38, 42.51], [-5.13, -8.29, 40.46], [-4.71, -5.33, 40.33], [-13.62, -7.54, 39.71], [-3.58, -10.19, 39.56], [-3.4, -5.47, 37.68], [-4.9, -8.11, 37.54], [-13.79, -10.33, 36.9], [-13.37, -7.36, 36.75], [-3.57, -8.25, 34.88], [-3.14, -5.29, 34.75], [-6.31, -7.49, 34.17], [-13.52, -10.13, 33.94], [-13.34, -5.5, 32.06], [-3.27, -8.16, 31.83], [-6.46, -10.34, 31.31], [-6.02, -7.54, 31.32], [-12.51, -10.99, 43.32], [-10.19, -2.48, 43.08], [-7.64, -4.8, 42.48], [-7.29, -1.77, 42.51], [-8.97, -2.68, 40.46], [-12.38, -10.94, 40.33], [-5.95, -1.93, 39.71], [-7.42, -4.58, 39.56], [-11.08, -11.08, 37.68], [-8.74, -2.5, 37.54], [-6.12, -4.72, 36.9], [-5.69, -1.75, 36.75], [-7.4, -2.61, 34.81], [-10.83, -10.89, 34.73], [-10.15, -1.92, 34.04], [-5.83, -4.52, 33.98], [-9.45, -10.9, 31.99], [-7.19, -2.49, 31.57], [-10.35, -4.68, 31.12], [-10.01, -1.59, 31.13], [-10.59, -5.38, 43.32], [-12.11, -8.09, 43.08], [-9.56, -10.41, 42.48], [-9.21, -7.38, 42.51], [-10.89, -8.29, 40.46], [-10.46, -5.33, 40.33], [-7.86, -7.54, 39.71], [-9.34, -10.19, 39.56], [-9.16, -5.47, 37.68], [-10.66, -8.11, 37.54], [-8.04, -10.33, 36.9], [-7.61, -7.36, 36.75], [-9.37, -8.25, 34.86], [-8.96, -5.28, 34.78], [-12.05, -7.49, 34.09], [-7.82, -10.17, 33.95], [-7.61, -5.36, 32.32], [-9.04, -7.95, 31.91], [-12.24, -10.25, 31.12], [-11.83, -7.3, 31.14]], "largest_force_eV_per_A": 0.138}, "notes_on_the_results": {"warnings": ["The joined cell has rearranged, moving an atom of S in Sb₂S₃ by 2.8 Å, and another search could end elsewhere.", "The crystals have begun to react or mix, and the values include that. These atoms have lost at least half of their shortest bonds to their own crystal, and are bonded to the other: 1 Sb of Sb₂S₃ (from S to Ge), 1 S of Sb₂S₃ (from Sb to Ge) and 1 S of Sb₂S₃ (from Sb to Y)."]}, "run_times": ["structure search with the learned potential PET-MAD and D3 (200 atoms): 542 s on 16 vCPUs (AMD EPYC).", "r²SCAN+rVV10 potentials and edges of a bulk crystal in our DFT code (20 atoms): 6 s on 16 vCPUs (AMD EPYC).", "HSE06 band edges of a bulk crystal in our DFT code (20 atoms): 18 s on 16 vCPUs (AMD EPYC).", "r²SCAN+rVV10 relaxation of a slab in our DFT code, 3 runs (80 to 200 atoms): 91 to 2,903 s each on 16 vCPUs (Intel Xeon).", "r²SCAN+rVV10 single point of a slab in our DFT code (200 atoms): 550 s on 60 vCPUs (Intel Xeon).", "r²SCAN+rVV10 single point of a slab in our DFT code, 2 runs (80 to 120 atoms): 167 to 380 s each on 16 vCPUs (AMD EPYC, Intel Xeon)."]}